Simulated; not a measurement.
{"material": "Pm-3m Ti₃AlN(100) on P2₁/c As₂Se₃(010)", "family": "metals on semiconductors and insulators", "design": {"substrate": "As2Se3", "film": "Ti3AlN", "fit": 1}, "method": "One abrupt interface between two stoichiometric slabs in vacuum, at 0 K, with the film strained to the substrate. Indices are on the axes of each space group's standard setting. Each crystal was relaxed beforehand in r²SCAN+rVV10 in VASP. The learned potential PET-MAD ranked its faces and endings, and with D3 chose the arrangement, and but for magnetic metals and some other magnets set the film's thinning and inner displacements and each slab's far face, which DFT holds as they are. r²SCAN+rVV10 in our DFT code (PAW, 480 eV, dipole correction) relaxed up to 6 Å on each side of the interface, and the same atoms of each slab alone, for up to three pairs of endings. The values are those of the pair with the highest work of separation less the cost of its two cuts, which is the potential's less what the bare slabs gain in DFT. Band edges are those of the unstrained bulk crystals in HSE06, plus any spin–orbit shift from r²SCAN in VASP, lined up by the atoms' potentials in each slab's middle, and followed to the interface along any field there.", "check_against_measurements": {"summary": "The barriers were compared with published measurements on 249 pairs, whatever face was measured and with a pair's two barriers related by its measured gap, and were 0.45 eV off for electrons and 0.53 for holes (root mean square), with the largest misses on wide gaps. Their differences between two substrates under one metal beat predicting none, though for electrons only narrowly without the gaps of over 5 eV, but those between two metals on one substrate didn't: they were 0.44 eV off against 0.38, though 70% of those measured at 0.2 eV or more had the right sign. The works were compared with those of 62 pairs, mostly from liquid drops on ceramics or glass and then raised by 28% (the median by which the solid metals' calculated surface energies exceed their liquids' measured surface tensions), and were 0.76 J/m² too high on average, most of all on nitrides, SiC and diamond, and their differences were worse than predicting none (1.04 against 0.54 J/m²). The dipole is unchecked. Where two metals' barriers were calculated to differ by 0.65 eV or more, the measured difference was typically a third of that, so a ranking of metals is the calculation's, and may not hold in real contacts. The 25 electron barriers that were calculated at 0.6 eV or less, with 1.5 eV or more for holes, were 0.5 eV too low on average. About a fifth of the library was added after this comparison: most of its magnets, ordered alloys and semimetals, every crystal of over 24 atoms, and those with Pr, Nd or a noble gas. Eleven electron barriers with those metals, seven of them Cr's, were then 0.77 eV off, or 0.43 without Cr on BN, which was 2.2 eV too low. Three more were stopped unfinished.", "properties": {"electron barrier": {"bar": "missed, with an error in a change of substrate of 0.63 eV, against a bar of 0.40 and 1.31 for predicting no change", "least_change_taken_as_resolved": "0.65 eV"}, "hole barrier": {"bar": "missed, with an error in a change of substrate of 0.80 eV, against a bar of 0.40 and 1.71 for predicting no change", "least_change_taken_as_resolved": "0.8 eV"}}, "failed": {"a barrier's change between two metals on one substrate": "an error of 0.44 eV, against a bar of 0.40 and 0.38 for predicting no change", "work of separation": "an error in a change of 1.04 J/m², against a bar of 0.45 and 0.54 for predicting no change"}}, "known_limit": "Against measurements of liquid metals on crystals with a gap, this method's works of separation did worse than predicting no change. They are those of ideal, clean faces, and can be many times the measured ones, above all on diamond, SiC and nitrides.", "warnings": ["Nothing tests how far the two crystals would react in time, or whether this interface could be grown. Other faces, endings or oxygen contents can give very different values."], "caution": "Some of these results are doubtful; see the notes after them.", "substrate": {"formula": "As2Se3", "space_group": "P2_1/c", "lattice_lengths_A": [4.306, 9.982, 12.828], "face": "(010)", "cells_in_the_ending": 1, "outer_planes_before_relaxing": "Se₂, As₂Se at 1.0 Å, As₂Se at 2.2 Å, Se₂ at 3.0 Å", "on_the_relaxed_bare_face": "each element's outermost atom lies at a depth of 0.0 Å for Se and 0.8 Å for As", "hse06_gap_eV": 1.96, "r2scan_rvv10_gap_without_spin_orbit_coupling_eV": 1.47, "spin_orbit_coupling_included": true, "bare_ionisation_energy_eV": 5.66, "bare_electron_affinity_eV": 3.7}, "film": {"formula": "Ti3AlN", "space_group": "Pm-3m", "lattice_lengths_A": [4.11, 4.11, 4.11], "face": "(100)", "cells_in_the_ending": 1, "outer_planes_before_relaxing": "Ti₂N, TiAl at 2.1 Å", "on_the_relaxed_bare_face": "each element's outermost atom lies at a depth of 0.0 Å for N, 0.3 Å for Ti and 2.2 Å for Al", "note": "The lattice lengths are the unstrained crystal's, and the bare levels the strained film's.", "bare_work_function_eV": 3.81}, "fit": "3 cells of Ti₃AlN(100) on 1 of As₂Se₃(010), with [010] along [100], in 52.2 Å² and 95 atoms; the film is strained by +4.8% and −1.7% in the plane and −1.1% along its normal", "values": {"electron_barrier_eV": 1.34, "hole_barrier_eV": 0.62, "work_of_separation_J_per_m2": 2.53, "shortest_distance_across_A": 2.55, "interface_dipole_eV": -1.23}, "standard_errors": {}, "definitions": {"electron_barrier_eV": "The substrate's conduction edge less the Fermi level.", "hole_barrier_eV": "The Fermi level less the substrate's valence edge.", "work_of_separation_J_per_m2": "The energy to part the interface into two relaxed slabs, with the film still strained.", "shortest_distance_across_A": "The shortest distance between an atom of the substrate and one of the film.", "interface_dipole_eV": "How far joining raises the film's levels against the substrate's, from where a common vacuum level puts them."}, "search": ["the learned potential PET-MAD, with D3's dispersion, relaxed 32 placings of 2 pairs of endings, and has a work of separation of 2.68 J/m² for this one", "As₂Se₃ ends, before relaxing and in one cell of its face, in Se₂, As₂Se at 1.0 Å, As₂Se at 2.2 Å, Se₂ at 3.0 Å", "Ti₃AlN ends, before relaxing and in one cell of its face, in Ti₂N, TiAl at 2.1 Å"], "other_endings": ["in the same DFT with Ti₃AlN ending in TiAl, Ti₂N at 2.1 Å, which ranks 0.56 J/m² behind: electron barrier 1.34 eV, hole barrier 0.63 eV, dipole −1.04 eV and work of separation 1.94 J/m², with a bare work function of 4.00 eV for Ti₃AlN and Al–As nearest across (its joined cell's furthest atom, of As, moved 2.66 Å; less sure, for a rearranged joined cell and the start of a reaction or of mixing)"], "bonding": "shortest distance across 2.55 Å (Ti–As, the film's atom first); contacts within 1.17 times their covalent radii and 0.7 Å of both atoms' shortest: Ti–As 7.7 per nm² at 2.55–2.63 Å, Ti–Se 15.3 per nm² at 2.57–2.68 Å", "structure": {"cell_A": [[4.306, 0.0, 0.0], [-0.109, 12.122, 0.0], [0.0, 0.0, 50.4]], "symbols": "Se Se As As Se Se As As Se Se Se Se As As Se Se As As Se Se Se Se As As Se Se As As Se Se Se Se As As Se Se As As Se Se Se Se As As Se Se As As Se Se Ti Al Ti Ti N Ti Al Ti Ti N Ti Al Ti Ti N Ti Al Ti Ti N Ti Al Ti Ti N Ti Al Ti Ti N Ti Al Ti Ti N Ti Al Ti Ti N Ti Al Ti Ti N", "substrate_atoms": 50, "positions_from_the_learned_potential_A": [[2.31, 10.37, 7.44], [2.38, 4.96, 7.59], [3.85, 12.05, 8.29], [3.94, 3.3, 8.43], [0.33, 7.64, 8.49], [2.53, 1.57, 9.43], [1.75, 9.35, 9.52], [1.75, 6.02, 9.64], [0.17, 11.0, 10.35], [0.22, 4.33, 10.52], [4.12, 7.92, 12.42], [4.18, 1.18, 12.71], [2.62, 6.2, 13.27], [2.61, 2.86, 13.49], [1.81, 10.65, 13.54], [4.01, 4.59, 14.5], [0.4, 8.92, 14.54], [0.52, 0.13, 14.76], [1.97, 7.25, 15.32], [2.02, 1.86, 15.61], [2.17, 10.26, 17.41], [2.23, 4.88, 17.7], [3.68, 11.99, 18.26], [3.8, 3.2, 18.48], [0.18, 7.53, 18.53], [2.39, 1.47, 19.49], [1.59, 9.26, 19.53], [1.58, 5.93, 19.75], [0.02, 10.94, 20.31], [0.07, 4.2, 20.6], [4.12, 7.92, 22.41], [4.18, 1.18, 22.69], [2.62, 6.2, 23.25], [2.61, 2.86, 23.47], [1.81, 10.65, 23.52], [4.01, 4.59, 24.48], [0.4, 8.92, 24.52], [0.52, 0.13, 24.74], [1.97, 7.25, 25.31], [2.02, 1.86, 25.59], [2.76, 10.42, 27.25], [2.74, 5.09, 28.71], [-0.0, 12.06, 28.12], [4.23, 3.46, 28.42], [0.74, 7.79, 28.63], [2.88, 1.48, 29.04], [2.71, 9.07, 29.2], [0.72, 7.33, 31.35], [0.67, 11.35, 31.11], [0.76, 3.26, 31.23], [2.91, 1.25, 42.96], [0.75, 3.27, 42.89], [0.76, 1.25, 40.94], [2.9, 3.27, 40.98], [2.92, 1.25, 40.98], [2.92, 1.25, 38.96], [0.75, 3.27, 38.93], [0.77, 1.24, 36.95], [2.9, 3.26, 36.95], [2.92, 1.25, 36.92], [2.92, 1.17, 34.9], [0.75, 3.25, 34.9], [0.77, 1.2, 32.79], [2.92, 3.24, 32.69], [2.92, 1.22, 32.88], [2.84, 9.33, 42.96], [0.68, 11.35, 42.89], [0.69, 9.33, 40.94], [2.83, 11.35, 40.98], [2.85, 9.33, 40.98], [2.84, 9.33, 38.96], [0.67, 11.35, 38.93], [0.69, 9.35, 36.93], [2.83, 11.36, 37.01], [2.84, 9.34, 36.93], [2.84, 9.46, 34.92], [0.67, 11.37, 34.93], [0.7, 9.41, 32.81], [2.84, 11.37, 32.51], [2.86, 9.38, 32.93], [2.88, 5.29, 42.96], [0.71, 7.31, 42.89], [0.73, 5.29, 40.94], [2.86, 7.31, 40.98], [2.88, 5.29, 40.98], [2.88, 5.29, 38.96], [0.71, 7.31, 38.93], [0.73, 5.29, 36.92], [2.86, 7.32, 36.9], [2.88, 5.29, 36.94], [2.89, 5.25, 34.93], [0.71, 7.33, 34.9], [0.74, 5.26, 32.82], [2.88, 7.33, 32.73], [2.89, 5.28, 32.94]], "relaxed_positions_A": [[2.31, 10.37, 7.44], [2.38, 4.96, 7.59], [3.85, 12.05, 8.29], [3.94, 3.3, 8.43], [0.33, 7.64, 8.49], [2.53, 1.57, 9.43], [1.75, 9.35, 9.52], [1.75, 6.02, 9.64], [0.17, 11.0, 10.35], [0.22, 4.33, 10.52], [4.12, 7.92, 12.42], [4.18, 1.18, 12.71], [2.62, 6.2, 13.27], [2.61, 2.86, 13.49], [1.81, 10.65, 13.54], [4.01, 4.59, 14.5], [0.4, 8.92, 14.54], [0.52, 0.13, 14.76], [1.97, 7.25, 15.32], [2.02, 1.86, 15.61], [2.17, 10.26, 17.41], [2.23, 4.88, 17.7], [3.68, 11.99, 18.26], [3.8, 3.2, 18.48], [0.18, 7.53, 18.53], [2.39, 1.47, 19.49], [1.59, 9.26, 19.53], [1.58, 5.93, 19.75], [0.02, 10.94, 20.31], [0.07, 4.2, 20.6], [4.12, 7.92, 22.41], [4.18, 1.18, 22.69], [2.62, 6.2, 23.25], [2.61, 2.86, 23.47], [1.81, 10.65, 23.52], [4.01, 4.59, 24.48], [0.4, 8.92, 24.52], [0.52, 0.13, 24.74], [1.97, 7.25, 25.31], [2.02, 1.86, 25.59], [2.52, 10.25, 27.11], [2.42, 4.86, 28.63], [-0.27, 11.79, 28.21], [3.9, 3.23, 28.46], [0.3, 7.94, 29.1], [2.65, 1.26, 29.29], [3.05, 9.75, 29.35], [0.53, 7.6, 31.53], [0.57, 11.62, 31.59], [0.57, 3.51, 31.46], [2.77, 1.5, 43.36], [0.61, 3.52, 43.29], [0.62, 1.5, 41.34], [2.76, 3.52, 41.38], [2.78, 1.5, 41.39], [2.78, 1.5, 39.36], [0.61, 3.52, 39.33], [0.62, 1.5, 37.25], [2.76, 3.52, 37.26], [2.77, 1.51, 37.36], [2.77, 1.44, 35.32], [0.6, 3.53, 35.27], [0.62, 1.56, 33.14], [2.73, 3.53, 33.06], [2.77, 1.51, 33.33], [2.7, 9.58, 43.36], [0.53, 11.6, 43.29], [0.55, 9.58, 41.34], [2.68, 11.6, 41.38], [2.71, 9.58, 41.39], [2.7, 9.58, 39.36], [0.53, 11.6, 39.33], [0.55, 9.58, 37.26], [2.68, 11.6, 37.31], [2.7, 9.58, 37.36], [2.7, 9.63, 35.31], [0.52, 11.61, 35.33], [0.56, 9.58, 33.14], [2.72, 11.63, 32.99], [2.71, 9.6, 33.34], [2.74, 5.54, 43.36], [0.57, 7.56, 43.29], [0.59, 5.54, 41.34], [2.72, 7.56, 41.38], [2.74, 5.54, 41.39], [2.74, 5.54, 39.36], [0.57, 7.56, 39.33], [0.59, 5.55, 37.25], [2.72, 7.56, 37.26], [2.74, 5.54, 37.36], [2.73, 5.56, 35.3], [0.56, 7.56, 35.27], [0.55, 5.53, 33.07], [2.69, 7.58, 33.03], [2.7, 5.55, 33.33]], "largest_force_eV_per_A": 0.075}, "notes_on_the_results": {"warnings": ["The joined cell has rearranged, moving an atom of As in As₂Se₃ by 2.7 Å, and another search could end elsewhere.", "The crystals have begun to react or mix, and the values include that. These atoms have lost at least half of their shortest bonds to their own crystal, and are bonded to the other: 1 As of As₂Se₃ (from Se to Ti) and 2 Se of As₂Se₃ (from As to Ti)."]}, "run_times": ["structure search with the learned potential PET-MAD and D3 (95 atoms): 253 s on 16 vCPUs (AMD EPYC).", "r²SCAN+rVV10 potentials and edges of a bulk crystal in our DFT code (20 atoms): 7 s on 16 vCPUs (AMD EPYC).", "HSE06 band edges of a bulk crystal in our DFT code (20 atoms): 35 s on 16 vCPUs (AMD EPYC).", "r²SCAN+rVV10 relaxation of a slab in our DFT code, 5 runs (45 to 95 atoms): 38 to 1,122 s each on 16 vCPUs (AMD EPYC, Intel Xeon).", "r²SCAN+rVV10 single point of a slab in our DFT code, 5 runs (45 to 95 atoms): 20 to 485 s each on 16 vCPUs (AMD EPYC, Intel Xeon)."]}